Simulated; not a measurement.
{"property": "segregation of a dopant, solute or vacancy to a planar fault", "host": "SiC", "host_structure": "4H", "fault": "single Shockley stacking fault (3,1) on (0 0 0 1)", "guest": "S on a site of C, neutral", "series": ["Guests on sites of C at the single Shockley stacking fault (3,1) on (0 0 0 1) in 4H-SiC"], "definition": "A segregation energy is that of the cell with the guest at a site, less that with it at the reference, 14.2 Å from the fault's middle. A negative one means that the fault binds the guest. The fault's numbers are Zhdanov's, counted towards the Si face. The record is for this charge alone, which needn't be the stable one. The perfect crystal has two unlike sites, and the reference is the lower, which is hexagonal. Far from the fault the cubic one lies 0.190 eV higher in r²SCAN, and that much of such a site's energy isn't the fault's doing.", "method": "r²SCAN in VASP 6.6.1, with plane waves and PAW, in a fixed periodic cell of 288 sites, in which the faults lie 30 Å apart and the guest 10.7 Å from its images. The learned potential PET-MAD, which knows no charge, relaxed 24 starts, with the guest or its neighbours pushed off each site. r²SCAN relaxed every atom, from each ideal site, and from six pushes of the guest or a neighbour, shaken and without symmetry. It took the PAW files C, Si and S, and our own optimiser moved the atoms. Any Bader charges are critic2's, on VASP's grid, and any moments are within the PAW spheres. The plane waves had a cutoff of 500 eV, with Gaussian smearing of 0.01 eV, and energies are taken to zero width. The k-mesh was 2×2×1, shifted off Γ. Each final structure was run with and without spin, unless it had closed shells and a gap of over 0.4 eV, and the lower state kept. HSE06 and PBEsol repeated the main sites as single points on r²SCAN's structures, at 500 and 500 eV. The structures were scaled by 1.001 for PBEsol, which brings the pure host to that functional's own volume. HSE06 began from r²SCAN's spin, at the one k-point (¼, ¼, ¼) and with a coarser grid for the orbitals, and its energies add r²SCAN's change from those to its own mesh and grid. There is no spin–orbit coupling, and no vibration or temperature. Neighbours are listed out to 2.30 Å, or to 1.22 times the nearest one's distance if that is more. The clean fault's and the perfect crystal's values are from smaller cells, with their own meshes and cutoffs.", "known_errors": "No segregation energy has been checked against a measurement. Wider or longer cells moved ten guests' energies by 0.003 eV (3%) on average, and at most by 0.019. A search with about three times the starts, and harder shakes, changed one of 32 cases drawn at random by over 0.01 eV: an interstitial H, by 0.08. None of those guests had a lone pair. Any checks and tests that are quoted were made in another program, our DFT code, on like cells. On 33 cases in semiconductors, the two programs' segregation energies differed on average by 0.005 eV (2%) in r²SCAN and 0.004 (2%) in HSE06, and at most by 0.04 of 1.5 eV.", "doubts": ["Some of these results are doubtful; see the notes after them."], "lowest_site_near_the_fault": {"height_ang": -1.58}, "sites": [{"height_ang": 0.94, "r2SCAN": {"without_the_guest": {"stacking": "cubic", "neighbours_ang": "4 Si at 1.885"}, "neighbours_ang": "1 Si at 2.203, 2 Si at 2.208, 1 Si at 2.237", "move_off_the_site_ang": 0.02, "bader_charge_e": -1.6, "gap_on_a_mesh_that_misses_the_band_edges_eV": 0.16}}, {"height_ang": -1.58, "r2SCAN": {"without_the_guest": {"stacking": "cubic", "neighbours_ang": "3 Si at 1.883, 1 Si at 1.888"}, "neighbours_ang": "3 Si at 2.176, 1 Si at 2.399", "move_off_the_site_ang": 0.06, "bader_charge_e": -1.6, "gap_on_a_mesh_that_misses_the_band_edges_eV": 0.53}}, {"height_ang": 3.46, "r2SCAN": {"without_the_guest": {"stacking": "hexagonal", "neighbours_ang": "3 Si at 1.884, 1 Si at 1.893"}, "neighbours_ang": "3 Si at 2.153, 1 Si at 2.519", "move_off_the_site_ang": 0.08, "bader_charge_e": -1.6, "gap_on_a_mesh_that_misses_the_band_edges_eV": 0.57}}, {"height_ang": -4.09, "r2SCAN": {"without_the_guest": {"stacking": "hexagonal", "neighbours_ang": "3 Si at 1.882, 1 Si at 1.894"}, "neighbours_ang": "3 Si at 2.165, 1 Si at 2.452", "move_off_the_site_ang": 0.07, "bader_charge_e": -1.6, "gap_on_a_mesh_that_misses_the_band_edges_eV": 0.6}}, {"height_ang": 13.53, "r2SCAN": {"without_the_guest": {"stacking": "cubic", "neighbours_ang": "4 Si at 1.886"}, "neighbours_ang": "3 Si at 2.167, 1 Si at 2.482", "move_off_the_site_ang": 0.07, "bader_charge_e": -1.6, "gap_on_a_mesh_that_misses_the_band_edges_eV": 0.34}}, {"height_ang": -14.16, "role": "the reference", "stands_at_eV": 0.0, "r2SCAN": {"without_the_guest": {"stacking": "hexagonal", "neighbours_ang": "3 Si at 1.882, 1 Si at 1.894"}, "neighbours_ang": "3 Si at 2.162, 1 Si at 2.482", "move_off_the_site_ang": 0.07, "bader_charge_e": -1.6, "gap_on_a_mesh_that_misses_the_band_edges_eV": 0.56}}], "relaxation_volume_at_the_reference_from_the_cell's_pressure_r2SCAN_ang3": 11.2, "clean_fault_r2SCAN": {"energy_mJ_per_m2": 15.1, "expansion_along_the_normal_ang": 0.001, "volume_for_each_site_ang3": 10.32}, "perfect_crystal_r2SCAN": {"space_group": "P6_3mc (186)", "unstrained_cell_to_which_the_indices_refer": {"a_ang": 3.076, "b_ang": 3.076, "c_ang": 10.071, "alpha": 90.0, "beta": 90.0, "gamma": 120.0}, "bulk_modulus_at_fixed_shape_and_sites_GPa": 228, "unstrained_gap_on_its_own_denser_mesh_eV": 2.61}, "structures_r2SCAN": {"about": "The atoms are those nearest the guest, in Å from it, with z along the fault's normal.", "cell_ang": [[9.228, -5.328, 0.0], [0.0, 10.655, 0.0], [-1.538, -0.888, 30.214]], "at_a_height_of_0.94_ang": ["S 0.000 0.000 0.000", "Si 1.794 1.035 0.749", "Si -1.794 1.045 0.750", "Si 0.009 -2.077 0.750", "Si 0.005 0.002 -2.237", "C -1.562 -0.902 -2.525", "C -3.105 -0.002 0.016", "C -1.554 -2.689 0.016", "C 0.005 1.812 -2.525", "C 1.572 -0.903 -2.525", "C -1.546 2.702 0.016", "C 1.568 -2.690 0.016", "C 1.558 2.698 0.018", "C 3.116 0.000 0.018", "C -1.550 0.902 2.579", "C 0.006 -1.794 2.579", "C 1.561 0.901 2.580", "Si 0.005 0.003 3.179"], "at_the_reference": ["S 0.000 0.000 0.000", "Si -1.747 1.074 0.682", "Si 0.002 0.067 -2.161", "Si 1.748 1.074 0.682", "Si 0.002 -2.340 0.830", "C -1.597 -2.610 -0.068", "C 1.600 -2.609 -0.069", "C 0.001 -1.686 2.560", "C -1.555 0.966 2.512", "C 1.557 0.966 2.511", "C -3.112 0.073 -0.033", "C 3.114 0.073 -0.033", "C 0.002 -1.725 -2.595", "C -1.555 2.755 -0.033", "C 1.558 2.754 -0.033", "C -1.554 0.963 -2.589", "C 1.557 0.963 -2.589"]}, "notes_on_the_results": {"doubts": ["The lowest form found isn't the same at every site, so a lower one may have been missed at some.", "The guest or a neighbour lies off its site at the reference, and some sites have another form or direction, which feels its images differently. In five such cases, our DFT code's r²SCAN energies in a cell with twice the sites differed by 0.01 to 0.04 eV (2 to 28%) at the main site, and by up to 0.09 eV at others."]}, "run_times": ["r²SCAN relaxation of the perfect crystal, in VASP (8 atoms): 614 s on 16 vCPUs (AMD EPYC).", "r²SCAN relaxation of a fault, with single points of it and of the perfect crystal, in VASP (24 atoms): 473 s on 32 vCPUs (AMD EPYC).", "a search of a guest's sites and forms on the learned potential PET-MAD (288 atoms): 181 s on 16 vCPUs (Intel Xeon).", "r²SCAN runs of the wide cell without a guest, in VASP, 2 runs (288 atoms): 951 to 6,084 s each on 32 vCPUs (AMD EPYC).", "r²SCAN relaxation and single point of a guest at one site, in VASP, 42 runs (288 atoms): 3,639 to 18,523 s each on 32 vCPUs (AMD EPYC, Intel Xeon).", "HSE06 single points on r²SCAN's structures, in VASP, 3 runs (288 atoms): 2,089 to 2,533 s each on 32 vCPUs (AMD EPYC, Intel Xeon).", "PBEsol search for the perfect crystal's volume, in VASP (8 atoms): 41 s on 16 vCPUs (AMD EPYC).", "PBEsol single points on r²SCAN's structures, in VASP, 3 runs (288 atoms): 2,414 to 4,220 s each on 32 vCPUs (AMD EPYC)."]}